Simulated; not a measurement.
{"property": "how strain changes a point defect's energies", "host": "monoclinic ZrO2", "formula": "ZrO2", "defect": "Al on a site of Zr paired with Ga on a site of Zr", "symbol": "Al_Zr–Ga_Zr", "method": "Plane-wave PAW DFT, in a supercell of 144 sites with one k-point away from Γ, Gaussian smearing of 0.01 eV and no symmetry, at 0 K and without vibrations, dispersion or spin–orbit coupling. Each charge starts from its own lowest site, structure and spin, which a search of many sites, rebonded shapes and random moves had found in r²SCAN and HSE06, without strain and with an older build. HSE06 relaxed the atoms to 0.005 eV/Å without strain, and to 0.01 at each strain of the series. DD-r²SCAN and r²SCAN each moved the atoms again, without strain. Each method has its own lattice and elastic constants, and its cutoff's middle is 510 eV in HSE06, 570 eV in DD-r²SCAN and 570 eV in r²SCAN. DD-r²SCAN is a dielectric-dependent global hybrid on r²SCAN, whose 20.6% of exact exchange is the inverse of r²SCAN's optical permittivity. Each relaxed cell was searched for lower electronic states. A strained one starts from the unstrained structure and magnetic order, so another form may come lower under strain. Dipoles come from the stress less the perfect supercell's, averaged over the defect's own symmetry. Charged formation energies have Kumagai and Oba's correction, with r²SCAN's static permittivity and its slope in the strain. Their dipoles take the band edge's own slope, in place of the program's estimated offset.", "known_error": "Against measurements, and as a share of their mean size, HSE06 missed the volumes of 12 dopants in Si, Ge, GaAs and diamond by 20% on average, the pressure shifts of 16 levels in Si, Ge, GaAs and InP by 19%, and the traceless dipoles of 6 defects in Si and diamond by 26%, with every clear sign right. Most of those levels' shifts are largely the band's own. No other host was checked, and so no oxide or nitride.", "definitions": "Strain and stress are positive in tension. The conventional cell's a lies along x and its b in the plane of x and y, and tensors are listed as xx, yy, zz, yz, xz and xy. The elastic dipole is minus the formation energy's slope in the strain, with the atoms' chemical potentials fixed. The relaxation volume is that energy's slope in the pressure, where 1 Å³ is 6.24 meV/GPa. It's the crystal's change of volume at a fixed number of sites. An atom's listed neighbours are only its nearest, and may leave out bonds that are over about a tenth longer. A charged defect's values depend on where its electrons go, and have the Fermi level tied to the valence band's top unless they name the conduction band. Where a strain splits either edge, dipoles and slopes take its mean, while the series takes the highest valence state and the lowest conduction one. Under biaxial strain the crystal is a film on the named plane with a free face, and under uniaxial stress a bar along the named direction with free sides, both by linear elasticity. The values hold only for the printed form and its copies under the host's symmetry. Any form on an unlike site or along an unlike bond wasn't strained, though it can lie close in energy and have slopes of the other sign.", "notes": ["By the search it can also take the charge +1 and +2, at which it wasn't strained."], "host_crystal": {"space_group": "P2_1/c", "a_b_c_Å": {"HSE06": [5.15, 5.197, 5.323], "DD-r²SCAN": [5.135, 5.199, 5.305], "r²SCAN": [5.153, 5.225, 5.33]}, "β_in_HSE06_degrees": 99.6, "volume_per_atom_Å3": {"HSE06": 11.71, "DD-r²SCAN": 11.65, "r²SCAN": 11.8}, "bulk_modulus_GPa": {"HSE06": 203, "DD-r²SCAN": 185, "r²SCAN": 176}, "elastic_constants_in_HSE06_GPa": {"C11": 344, "C12": 177, "C13": 107, "C15": 45, "C22": 393, "C23": 170, "C25": -6, "C33": 293, "C35": 1, "C44": 87, "C46": -10, "C55": 92, "C66": 130}, "band_gap_eV": {"HSE06": 5.3, "DD-r²SCAN": 6.02, "r²SCAN": 4.15}, "gap_under_pressure_meV_per_GPa": {"HSE06": -3.6, "DD-r²SCAN": 1.9, "r²SCAN": 0.8}, "dipole_to_add_per_unit_charge_for_the_conduction_band_in_HSE06_eV": [0.1, 3.7, -3.5, 0.0, -2.1, 0.0]}, "states": [{"charge": 0, "net_spin_μB": 0, "structure_in_HSE06": {"point_group_within_0.1_Å": "1", "in_words": "One Ga has 4 O at 1.87 to 1.95 Å, and lies 0.42 Å from a site of Zr, which in the perfect crystal has 7 neighbours at a mean 2.15 Å. One Al has 5 O at 1.85 to 2.00 Å and 1 O at 2.18 Å, and lies 0.42 Å from a site of Zr, which in the perfect crystal has 7 neighbours at a mean 2.15 Å. The host's other largest moves are O by 0.85 Å and O by 0.62 Å.", "nearest_atoms_Å": ["Ga -0.33 1.28 1.63", "Al 0.33 -1.28 -1.63", "O -0.11 0.17 -0.56", "O -1.32 -2.13 -1.68", "O -1.75 2.24 0.89", "O 1.38 -2.52 -2.58", "O -1.34 -0.22 2.10", "O 0.52 2.61 2.67", "O -0.41 -0.34 -3.15", "O 0.93 0.37 0.45", "O 1.05 -2.26 -0.05", "O 1.92 0.05 -2.27"]}, "Bader_charges_and_volumes_in_HSE06": "Ga +2.04 e and 7.7 Å³; Al +2.59 e and 3.3 Å³; the perfect host's O -1.36 e and 12.7 Å³; the perfect host's Zr +2.73 e and 9.8 Å³", "elastic_dipole_eV": {"HSE06": [-12.4, -10.2, 0.5, -0.8, -2.5, -0.7], "DD-r²SCAN": [-13.3, -12.4, 0.9, -0.5, -3.0, -0.6], "r²SCAN": [-12.4, -11.3, 1.1, -0.5, -2.9, -0.6]}, "relaxation_volume_Å3": {"HSE06": -4.4, "DD-r²SCAN": -3.9, "r²SCAN": -3.7}, "slopes_of_the_formation_energy": {"meV_per_%_of_biaxial_strain": {"(0 0 1)": {"HSE06": 221, "DD-r²SCAN": 256, "r²SCAN": 237}}, "meV_per_%_of_strain_under_uniaxial_stress": {"[1 0 0]": {"HSE06": 71, "DD-r²SCAN": 62, "r²SCAN": 60}}}}, {"charge": -2, "net_spin_μB": 0, "structure_in_HSE06": {"point_group_within_0.1_Å": "1", "in_words": "One Ga has 5 O at 1.92 to 2.06 Å, and lies 0.17 Å from a site of Zr, which in the perfect crystal has 7 neighbours at a mean 2.15 Å. One Al has 5 O at 1.88 to 2.03 Å and 1 O at 2.25 Å, and lies 0.22 Å from a site of Zr, which in the perfect crystal has 7 neighbours at a mean 2.15 Å. The host's other largest moves are O by 0.46 Å and O by 0.40 Å.", "nearest_atoms_Å": ["Al 0.24 -1.49 -1.38", "Ga -0.24 1.49 1.38", "O -1.29 -0.41 -1.55", "O -1.78 0.39 1.10", "O 1.10 -0.44 -0.03", "O -1.20 2.95 2.19", "O -0.70 -2.91 -0.49", "O -0.40 -2.18 -3.07", "O 0.59 0.21 2.67", "O 1.82 -2.56 -2.07", "O 1.38 2.45 0.55", "O -0.88 2.19 -0.45", "O 1.45 0.04 -2.49", "O 1.69 -2.83 0.69"]}, "Bader_charges_and_volumes_in_HSE06": "Ga +2.02 e and 7.8 Å³; Al +2.59 e and 3.5 Å³", "elastic_dipole_eV": {"HSE06": [-4.4, -16.3, -4.8, 1.0, 1.6, -2.7], "DD-r²SCAN": [-3.2, -19.3, -0.9, 1.3, 1.1, -2.9], "r²SCAN": [-2.7, -18.1, -0.8, 1.2, 1.2, -2.7]}, "relaxation_volume_Å3": {"HSE06": -5.1, "DD-r²SCAN": -2.0, "r²SCAN": -2.1}, "relaxation_volume_with_the_Fermi_level_at_the_conduction_band_Å3": {"HSE06": -3.9, "DD-r²SCAN": -2.6, "r²SCAN": -2.3}, "slopes_of_the_formation_energy": {"meV_per_%_of_biaxial_strain": {"(0 0 1)": {"HSE06": 169, "DD-r²SCAN": 220, "r²SCAN": 205}}, "meV_per_%_of_strain_under_uniaxial_stress": {"[1 0 0]": {"HSE06": -19, "DD-r²SCAN": -48, "r²SCAN": -44}}}}], "levels": [{"transition": "(0/-2)", "notes": ["These charges' lowest forms are different centres, on unlike sites, along unlike axes or with their parts exchanged. So this level and its shifts hold only if the defect can move from one to the other."], "above_the_valence_band_eV": {"HSE06": 1.67, "DD-r²SCAN": 1.96, "r²SCAN": 0.85}, "growth_of_its_distance_from_the_valence_band_meV_per_GPa": {"HSE06": -2, "DD-r²SCAN": 6, "r²SCAN": 5}, "growth_of_its_distance_from_the_conduction_band_meV_per_GPa": {"HSE06": -1, "DD-r²SCAN": -4, "r²SCAN": -4}}], "agreement_of_the_methods": "Each of the defect's volumes and slopes has 3 methods. Of the 9 that aren't close to zero, they differ on the sign of 1 (the shift of (0/-2) from the valence band), and their range is a median 41% of the largest size. They differ on the order of the charges' volumes.", "series_in_HSE06": {"hydrostatic_pressure": {"volume_change_%": [-1.5, 0.0, 1.5], "pressure_GPa": [2.91, 0.0, -3.05], "band_gap_eV": [5.294, 5.296, 5.311], "charge_0": {"change_in_formation_energy_meV": [-81, 0, 78], "mean_distance_from_Ga_to_its_4_nearest_O_Å": [1.889, 1.894, 1.898], "mean_distance_from_Al_to_its_5_nearest_O_Å": [1.894, 1.902, 1.908]}, "charge_-2": {"change_in_formation_energy_meV": [-74, 0, 103], "mean_distance_from_Ga_to_its_5_nearest_O_Å": [1.985, 1.988, 1.993], "mean_distance_from_Al_to_its_5_nearest_O_Å": [1.936, 1.936, 1.934]}, "(0/-2)_between_different_centres_above_the_valence_band_eV": [1.676, 1.673, 1.685]}, "biaxial_strain_on_(0 0 1)": {"strain_%": [-2.0, -1.0, 0.0, 1.0, 2.0], "stress_GPa": [-8.19, -4.09, 0.0, 3.97, 7.74], "volume_change_per_unit_strain": 1.05, "band_gap_eV": [5.553, 5.396, 5.296, 5.226, 5.17], "rise_of_the_valence_top_beyond_its_mean_slope_meV": [-42, -12, 0, -10, -36], "charge_0": {"change_in_formation_energy_meV": [-562, -253, 0, 187, 310], "mean_distance_from_Ga_to_its_4_nearest_O_Å": [1.869, 1.881, 1.894, 1.908, 1.92], "mean_distance_from_Al_to_its_5_nearest_O_Å": [1.904, 1.904, 1.902, 1.89, 1.888]}, "charge_-2": {"change_in_formation_energy_meV": [-380, -181, 0, 154, 270], "mean_distance_from_Ga_to_its_5_nearest_O_Å": [1.974, 1.981, 1.988, 1.995, 2.002], "mean_distance_from_Al_to_its_5_nearest_O_Å": [1.92, 1.93, 1.936, 1.938, 1.939]}, "(0/-2)_between_different_centres_above_the_valence_band_eV": [1.763, 1.709, 1.673, 1.657, 1.653]}, "uniaxial_stress_along_[1 0 0]": {"strain_%": [-1.0, 0.0, 1.0], "stress_GPa": [-2.3, 0.0, 2.43], "volume_change_per_unit_strain": 0.47, "band_gap_eV": [5.296, 5.296, 5.285], "charge_0": {"change_in_formation_energy_meV": [-74, 0, 67], "mean_distance_from_Ga_to_its_4_nearest_O_Å": [1.891, 1.894, 1.898], "mean_distance_from_Al_to_its_5_nearest_O_Å": [1.905, 1.902, 1.896]}, "charge_-2": {"change_in_formation_energy_meV": [24, 0, -16], "mean_distance_from_Ga_to_its_5_nearest_O_Å": [1.988, 1.988, 1.99], "mean_distance_from_Al_to_its_5_nearest_O_Å": [1.934, 1.936, 1.937]}, "(0/-2)_between_different_centres_above_the_valence_band_eV": [1.721, 1.673, 1.631]}}, "run_times": ["HSE06 relaxation and search for lower states of the perfect supercell, in the DFT code (144 atoms): 37 s on one H200.", "HSE06 relaxation and search for lower states, in the DFT code, 2 runs (144 atoms): 33 to 35 s each on one H100.", "HSE06 relaxations and searches for lower states under strain of the perfect supercell, in the DFT code, 2 runs (144 atoms): 54 to 107 s each on one H100.", "HSE06 relaxations and searches for lower states under strain of the perfect supercell, in the DFT code (144 atoms): 51 s on one H200.", "HSE06 relaxations and searches for lower states under strain, in the DFT code, 2 runs (144 atoms): 205 to 269 s each on one H100.", "DD-r²SCAN relaxation and search for lower states of the perfect supercell, in the DFT code (144 atoms): 49 s on one H200.", "DD-r²SCAN relaxation and search for lower states, in the DFT code, 2 runs (144 atoms): 46 to 47 s each on one H100.", "r²SCAN relaxation and search for lower states of the perfect supercell, in the DFT code (144 atoms): 147 s on 8 vCPUs (AMD EPYC).", "r²SCAN relaxation and search for lower states, in the DFT code, 2 runs (144 atoms): 280 to 338 s each on 8 vCPUs (AMD EPYC 9755)."]}